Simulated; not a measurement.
{"title": "Ordered monolayers of R–OH (R = butyl) on bare hexagonal La₂O₃(0001)", "method": "Plane-wave PAW DFT in VASP 6.6.1, at 0 K with no vibrations. rev-vdW-DF2 relaxed the structures, and r²SCAN+rVV10, optB88-vdW and BEEF-vdW are single points on those. The three vdW-DFs use VASP's recommended PAW datasets at 500 eV, and r²SCAN+rVV10 harder ones at 600 eV. The single points have real-space projectors, a dipole correction and on a metal a finer mesh of k-points than the relaxations. Smearing is Gaussian, of 0.15 eV on a metal and otherwise 0.03, and energies are extrapolated to none. At each density, rigid molecules with extended chains were packed from random starts, the learned potential PET-MAD-S with D3 relaxed and varied the best of those, and DFT relaxed the lowest few. The free molecule is the lowest of up to four conformers, with its chain extended. A second search on the potential began from the lowest arrangements of the heads and their protons that it had found with ethyl tails. Where a layer seemed to lie too high it had a further start, which was built from a like layer with another tail or on a like face, or came from a longer search on the potential.", "known_errors": "This kind of calculation missed our marks against measured monolayers, each of which was compared at its measured density, or else at the one with the lowest energy per molecule. For 33 layers the change of work function was off by 0.5 to 0.6 eV (69 to 87%, by the functional), mostly too negative, which is about as poor as guessing one value. Only 8 of those were measured from a clean face, and there rev-vdW-DF2 was off by 0.4 eV (56%). The tilts of 22 were off by 23° (109%), mostly too large. The thicknesses of 13 were off by 18%, and the densities of 18 by 19%, both mostly too small. The energies are unchecked. A second, harder search of 55 random layers found a packing over 0.1 eV lower for 3 of them, by up to 0.3 eV (16%). It moved their changes of work function, which depend strongly on the packing, by about 0.14 eV (12%) on average, and by up to 1.6 eV. Finer k-points moved 16 layers' energies by at most 0.02 eV (0.3% on average). The layer is a perfect crystal with at most three molecules in its cell, on a flat face. So small a cell can space the heads unevenly, which overstates a layer's crowding. A real layer has disordered chains, domains and pinholes, and may rebuild the face, as thiolates do on Cu, Ag and Au by binding adatoms. The search started from the stated form of the head, with acidic protons free to move, so another form may be lower. No barrier to forming the layer, or to its falling apart, was calculated. The energies leave out the entropy that a gas loses on binding, and any solvent, so they don't by themselves say which density forms. ", "face": {"name": "bare hexagonal La₂O₃(0001)", "made": "The slab was cut from the bulk crystal, with 2 layers of five planes, of which the lowest is held. Its back is bare and relaxed. It keeps the lattice constants of r²SCAN+rVV10, and was relaxed again in each layer's own cell."}, "molecule": {"formula": "C₄H₁₀O", "smiles": "OCCCC", "R": "butyl"}, "equation": "R–OH → RO* + H*", "notation": "* marks what is on the face, and a negative energy is downhill from the clean face and the gas. The H* is on one of the face's anions. A tilt is from the face's normal, and the thickness runs from the clean face's highest atom to each molecule's highest, both other than H, and is averaged over the cell's molecules. The change of work function is that of the vacuum level over the face, against that under the slab. It leaves out band bending.", "layers": [{"molecules_per_nm²": 4.99, "area_per_molecule_Å²": 20.0, "molecules_in_the_cell": 2, "k_points": "3×3", "energy_of_the_equation_per_molecule_eV": {"rev-vdW-DF2": -1.42, "r²SCAN+rVV10": -1.62, "optB88-vdW": -1.59, "BEEF-vdW": -0.98}, "energy_per_area_in_rev-vdW-DF2_eV_per_nm²": -7.1, "change_of_work_function_eV": {"rev-vdW-DF2": -0.9, "r²SCAN+rVV10": -0.79, "optB88-vdW": -0.88, "BEEF-vdW": -0.78}, "tilt_of_each_tail_degrees": [12, 13], "thickness_Å": 6.1, "gauche_bonds_within_the_cell's_tails": 0, "each_molecule's_bonds_to_the_face_Å": ["O–La 2.46, O–La 2.53, O–La 2.84", "O–La 2.44, O–La 2.57, O–La 3.00"], "packings_relaxed_with_the_potential": 388, "DFT's_other_packings_above_it_eV_per_molecule": [0.02, 0.03], "notes_on_the_results": {"doubts": ["One of the face's O has moved by 1.1 Å under the layer, and the values include that change of the face."]}}, {"molecules_per_nm²": 3.74, "area_per_molecule_Å²": 26.7, "molecules_in_the_cell": 2, "k_points": "3×3", "energy_of_the_equation_per_molecule_eV": {"rev-vdW-DF2": -1.43, "r²SCAN+rVV10": -1.63, "optB88-vdW": -1.61, "BEEF-vdW": -1.07}, "energy_per_area_in_rev-vdW-DF2_eV_per_nm²": -5.3, "change_of_work_function_eV": {"rev-vdW-DF2": -1.27, "r²SCAN+rVV10": -1.21, "optB88-vdW": -1.26, "BEEF-vdW": -1.16}, "tilt_of_each_tail_degrees": [45, 45], "thickness_Å": 4.8, "gauche_bonds_within_the_cell's_tails": 0, "each_molecule's_bonds_to_the_face_Å": ["O–La 2.48, O–La 2.76, O–La 2.78", "O–La 2.48, O–La 2.76, O–La 2.78"], "packings_relaxed_with_the_potential": 383, "DFT's_other_packings_above_it_eV_per_molecule": [0.01, 0.05], "notes_on_the_results": {"doubts": ["One of the face's O has moved by 1.1 Å under the layer, and the values include that change of the face."]}}, {"molecules_per_nm²": 2.99, "area_per_molecule_Å²": 33.4, "molecules_in_the_cell": 2, "k_points": "2×3", "energy_of_the_equation_per_molecule_eV": {"rev-vdW-DF2": -1.38, "r²SCAN+rVV10": -1.59, "optB88-vdW": -1.57, "BEEF-vdW": -1.02}, "energy_per_area_in_rev-vdW-DF2_eV_per_nm²": -4.1, "change_of_work_function_eV": {"rev-vdW-DF2": -1.09, "r²SCAN+rVV10": -1.03, "optB88-vdW": -1.08, "BEEF-vdW": -1.01}, "tilt_of_each_tail_degrees": [51, 84], "thickness_Å": 3.7, "gauche_bonds_within_the_cell's_tails": 0, "each_molecule's_bonds_to_the_face_Å": ["O–La 2.45, O–La 2.60, O–La 2.73", "O–La 2.46, O–La 2.69, O–La 2.75"], "packings_relaxed_with_the_potential": 360, "DFT's_other_packings_above_it_eV_per_molecule": [0.01, 0.05, 0.15], "notes_on_the_results": {"doubts": ["One of the face's O has moved by 2.2 Å under the layer, and the values include that change of the face."]}}], "between_the_densities": {"molecules_per_nm²_with_the_lowest_energy_per_molecule": {"rev-vdW-DF2": 3.74, "r²SCAN+rVV10": 3.74, "optB88-vdW": 3.74, "BEEF-vdW": 3.74}, "one_density_is_within_0.05_eV_of_the_lowest_in_every_method": true, "energy_of_each_added_molecule_eV": {"from 2.99 to 3.74 per nm²": {"rev-vdW-DF2": -1.6, "r²SCAN+rVV10": -1.8, "optB88-vdW": -1.8, "BEEF-vdW": -1.3}, "from 3.74 to 4.99 per nm²": {"rev-vdW-DF2": -1.4, "r²SCAN+rVV10": -1.6, "optB88-vdW": -1.5, "BEEF-vdW": -0.7}}, "note": "An added molecule's energy is a small difference between two layers, which magnifies their errors several times."}, "structure_of_one_layer": {"molecules_per_nm²": 4.99, "cell_Å": [[-5.893, -3.402, 0.0], [0.0, -6.805, 0.0], [0.0, 0.0, 36.0]], "atoms_Å": ["O -1.97 -5.67 1.00 held", "La -3.93 -4.54 1.60 held", "O -3.93 -6.80 3.11 held", "La -1.97 -5.67 4.59 held", "O -3.93 -4.54 5.24 held", "O -1.99 -5.63 7.03", "La -3.92 -4.55 7.73", "O -3.71 -7.08 9.37", "La -2.06 -5.48 10.83", "O -4.19 -4.28 10.22", "O -0.00 -2.27 1.00 held", "La -1.97 -1.14 1.60 held", "O -1.97 -3.40 3.11 held", "La -0.00 -2.27 4.59 held", "O -1.97 -1.14 5.24 held", "O 0.05 -2.26 7.05", "La -1.99 -1.16 7.71", "O -1.62 -3.23 9.34", "La 0.15 -2.60 10.93", "O -1.39 -0.86 11.74", "O -3.93 -2.27 1.00 held", "La -0.00 -4.54 1.60 held", "O -0.00 -6.80 3.11 held", "La -3.93 -2.27 4.59 held", "O -0.00 -4.54 5.24 held", "O -3.96 -2.32 7.06", "La -0.01 -4.53 7.71", "O -0.44 0.16 9.08", "La -3.60 -2.13 11.00", "O 0.16 -4.88 11.28", "O -8.01 -6.90 12.40", "C -7.58 -7.44 13.64", "C -8.09 -6.65 14.84", "C -7.72 -7.31 16.17", "C -8.22 -6.52 17.38", "H -6.47 -7.50 13.67", "H -7.93 -8.49 13.74", "H -7.67 -5.63 14.81", "H -9.19 -6.54 14.76", "H -8.12 -8.33 16.20", "H -6.63 -7.42 16.23", "H -7.80 -5.50 17.40", "H -7.94 -7.01 18.33", "H -9.32 -6.41 17.37", "O -3.86 0.48 12.45", "C -3.76 -0.16 13.69", "C -4.36 0.62 14.87", "C -4.07 -0.09 16.19", "C -4.53 0.66 17.44", "H -2.70 -0.36 13.96", "H -4.26 -1.16 13.67", "H -3.92 1.64 14.87", "H -5.44 0.75 14.73", "H -4.54 -1.10 16.17", "H -2.98 -0.28 16.27", "H -3.96 1.59 17.57", "H -4.40 0.06 18.35", "H -5.60 0.94 17.37", "H -1.52 -0.98 12.70", "H -5.58 -3.54 9.68"]}, "run_times": ["rev-vdW-DF2 relaxation of a molecule in VASP, with the learned potential PET-MAD-S choosing the steps, 2 runs (15 atoms): 256 to 331 s each on 32 vCPUs (AMD EPYC).", "single points of a molecule in VASP, in rev-vdW-DF2, optB88-vdW, BEEF-vdW (15 atoms): 272 s on 32 vCPUs (AMD EPYC).", "single points of a molecule in VASP, in r²SCAN+rVV10 (15 atoms): 201 s on 32 vCPUs (AMD EPYC).", "search over packings with the learned potential PET-MAD-S and D3, 21 runs (48 to 80 atoms): 273 to 794 s each on 32 vCPUs (AMD EPYC, Intel Xeon).", "rev-vdW-DF2 relaxation in VASP, with the learned potential PET-MAD-S choosing the steps, 10 runs (60 to 80 atoms): 466 to 1,241 s each on 32 vCPUs (AMD EPYC, Intel Xeon).", "rev-vdW-DF2 relaxation in VASP, with the learned potential PET-MAD-S choosing the steps, 7 runs (30 to 50 atoms): 453 to 5,451 s each on 16 vCPUs (AMD EPYC, Intel Xeon).", "single points in VASP, in rev-vdW-DF2, optB88-vdW, BEEF-vdW, 3 runs (60 to 80 atoms): 624 to 2,606 s each on 32 vCPUs (AMD EPYC).", "single points in VASP, in r²SCAN+rVV10, 6 runs (30 to 80 atoms): 914 to 2,588 s each on 32 vCPUs (AMD EPYC).", "single points in VASP, in rev-vdW-DF2, with spin, 3 runs (60 to 80 atoms): 529 to 746 s each on 32 vCPUs (AMD EPYC, Intel Xeon).", "single points in VASP, in rev-vdW-DF2, optB88-vdW, BEEF-vdW, 3 runs (30 to 50 atoms): 2,263 to 2,767 s each on 16 vCPUs (AMD EPYC)."]}